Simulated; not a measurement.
{"formula": "Fr5OsO6", "space_group": "C2/m", "property": "orbital make-up of the electronic states", "method": {"name": "r²SCAN, with Löwdin's projections of the states", "program": "our DFT code", "known_error": "In our tests on 61 crystals, our DFT code and VASP agreed within 0.05 eV on a centre and 1 point on a share nine times in ten, but another choice of orbitals often changes a share by 10 to 60% of itself, and typically moves a centre by 0.1 eV, or by 0.3 for an early metal's d and 0.7 for a metal's p."}, "notes": ["Our DFT code projects the states on free atoms' orbitals, made orthogonal by Löwdin's method, and our own script averages over energy, so counts and shares are approximate.", "A shell's centre is the mean energy of the middle 80% of its filled states, over all its element's atoms, and its marks are the means around their 10% and 90% points. Its count includes its share of the bonds, so a formally empty shell has one too.", "What a shell has below the lowest energy that is counted, as in the 2s bands of N, O and F, is left out, so its count can be short.", "Energies are from the valence-band top, and states are counted down to −12 eV. A shell may have gaps between its marks, so its centre is a mean and needn't be a level. Weight in a distant band can pull a mark far out, and the centre too.", "The shares of the highest filled and the lowest empty state are means over any states that are degenerate with them. Those within 0.3 eV can differ, since a flatter band nearby can outweigh that state.", "The rest of the states lies in shells that aren't named, such as most elements' outer s, or in no orbital, as between the atoms. Most metals' empty p shells aren't projected on, so their neighbours' counts and shares take in part of that weight.", "These states are calculated without spin–orbit coupling, which would split Os 5d.", "The remaining notes are on the crystal's structure and ground state.", "Nearly all the compounds of Fr from which the hull is built are copies of like elements' compounds, so a missing competing phase is likelier than usual.", "The magnetic orders were compared without spin–orbit coupling, which is strong on Os, and can change which is lowest.", "r²SCAN can choose the wrong magnetic order, or give one to a crystal that really has none."], "caution": "The crystal's structure or ground state is in some doubt; see the notes after the results.", "values": {"filled_shells": {"Os 5d": {"electrons_per_atom": 4.9, "centre_eV": -5.95, "lower_mark_eV": -7.2, "upper_mark_eV": -3.0}, "O 2p": {"electrons_per_atom": 5.0, "centre_eV": -3.29, "lower_mark_eV": -6.6, "upper_mark_eV": -1.8}}, "shares_within_0.3_eV_of_the_valence_band_top_percent": {"O 2p": 50, "Os 5d": 40, "the rest": 10}, "shares_within_0.3_eV_of_the_conduction_band_bottom_percent": {"O 2p": 47, "Os 5d": 43, "the rest": 10}, "shares_of_the_highest_filled_state_percent": {"O 2p": 53, "Os 5d": 40, "the rest": 7}, "shares_of_the_lowest_empty_state_percent": {"Os 5d": 45, "O 2p": 43, "the rest": 12}, "other_spins_edge_below_the_valence_band_top_eV": 1.49, "other_spins_edge_above_the_conduction_band_bottom_eV": 0.16, "top_and_bottom_have_opposite_spins": false}, "structure": {"cell": {"a": 7.086, "b": 12.4, "c": 6.827, "beta": 109.81}, "sites": [["Fr", "2a", 0, 0, 0], ["Fr", "4g", 0, 0.34, 0], ["Fr", "4h", 0, 0.1679, 0.5], ["Os", "2d", 0, 0.5, 0.5], ["O", "4i", 0.3376, 0, 0.6796], ["O", "8j", 0.1666, 0.3922, 0.6692]], "relaxed_in": "r²SCAN", "starting_structure": "a guess, made by putting other elements into another crystal's structure, with its cell estimated from like compounds, by learned potentials and a fit to DFT's volumes"}, "ground_state": {"method": "r²SCAN", "program": "our DFT code", "energy_above_hull_meV_per_atom": 11, "magnetic_order": "ferromagnetic"}, "notes_on_the_results": {"notes": ["The remaining notes are on the crystal's structure and ground state.", "A distortion to a lower symmetry strains the crystal by up to 0.6% and shifts atoms by up to 0.02 Å, which is averaged out in the structure that is given.", "Without a U, the gap in r²SCAN of a compound with moments on an open d shell can be several times too narrow."]}, "run_times": {"this_property": ["Our DFT code, r²SCAN single point with density of states (24 atoms, 60 k-points, 432-point k-mesh for the density of states, spin-polarised): 12 min on 16 vCPUs (Intel Xeon)."]}}